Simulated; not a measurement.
{"material": "F-43m YNiSb(110) on P-3m1 TiS₂(0001)", "family": "junctions of semiconductors and insulators", "design": {"substrate": "TiS2", "film": "YNiSb", "fit": 1}, "method": "One abrupt interface between two stoichiometric slabs in vacuum, at 0 K, with the film strained to the substrate. Indices are on the axes of each space group's standard setting. Each crystal was relaxed beforehand in r²SCAN+rVV10 in VASP. The learned potential PET-MAD ranked its faces and endings, and with D3 chose the arrangement, and but for magnetic metals and some other magnets set the film's thinning and inner displacements and each slab's far face, which DFT holds as they are. r²SCAN+rVV10 in our DFT code (PAW, 480 eV, dipole correction) relaxed up to 6 Å on each side of the interface, and the same atoms of each slab alone, for up to three pairs of endings. The values are those of the pair with the highest work of separation less the cost of its two cuts, which is the potential's less what the bare slabs gain in DFT. Band edges are those of the unstrained bulk crystals in HSE06, plus any spin–orbit shift from r²SCAN in VASP, lined up by the atoms' potentials in each slab's middle, and followed to the interface along any field there.", "check_against_measurements": {"summary": "The valence offsets were compared with published measurements on 103 pairs, whatever face was measured, and the conduction offsets on 40, many of them derived from measured gaps. They were 0.91 and 0.93 eV off (root mean square). Half of the valence offsets were within 0.38 eV, but 19 missed by over 1 eV, and the worst by 3.9 eV. Sorted afterwards, those with a face that is said to be made neutral by a partly filled plane, or with a warning of a field, did no better than predicting no change, and those with a gap of over 6 eV were about 1.2 eV off. The work and the dipole are unchecked. About a fifth of the library was added after this comparison: most of its magnets, ordered alloys and semimetals, every crystal of over 24 atoms, and those with Pr, Nd or a noble gas.", "properties": {"valence offset": {"bar": "missed, with a mean error in a change of 0.92 eV, against a bar of 0.35 and 1.76 for predicting no change", "least_change_taken_as_resolved": "0.95 eV"}, "conduction offset": {"bar": "missed, with a mean error in a change of 0.70 eV, against a bar of 0.35 and 1.42 for predicting no change", "least_change_taken_as_resolved": "0.95 eV"}}}, "known_limit": "Our DFT code often warns that a k-mesh, which is shifted off Γ, lacks the crystal's symmetry. For 107 bulk crystals with that warning, the HSE06 gaps were within 0.1 eV of VASP's. Its effect on the slabs is untested.", "warnings": ["Nothing tests how far the two crystals would react in time, or whether this interface could be grown. Other faces, endings or oxygen contents can give very different values."], "caution": "Some of these results are doubtful; see the notes after them.", "substrate": {"formula": "TiS2", "space_group": "P-3m1", "lattice_lengths_A": [3.412, 3.412, 5.724], "face": "(0001)", "cells_in_the_ending": 1, "outer_planes_before_relaxing": "S, Ti at 1.4 Å, S at 2.8 Å", "on_the_relaxed_bare_face": "each element's outermost atom lies at a depth of 0.0 Å for S and 1.4 Å for Ti", "hse06_gap_eV": 0.61, "r2scan_rvv10_gap_without_spin_orbit_coupling_eV": 0.12, "spin_orbit_coupling_included": false, "bare_ionisation_energy_eV": 6.28, "bare_electron_affinity_eV": 5.67}, "film": {"formula": "YNiSb", "space_group": "F-43m", "lattice_lengths_A": [6.312, 6.312, 6.312], "face": "(110)", "cells_in_the_ending": 1, "outer_planes_before_relaxing": "YNiSb, YNiSb at 2.2 Å", "on_the_relaxed_bare_face": "each element's outermost atom lies at a depth of 0.0 Å for Sb, 0.1 Å for Y and 0.3 Å for Ni", "note": "The lattice lengths are the unstrained crystal's, and the bare levels the strained film's.", "hse06_gap_eV": 0.4, "r2scan_rvv10_gap_without_spin_orbit_coupling_eV": 0.4, "spin_orbit_coupling_included": true, "bare_ionisation_energy_eV": 3.84, "bare_electron_affinity_eV": 3.44}, "fit": "4 cells of YNiSb(110) on 11 of TiS₂(0001), with [1-10] along [5-4-10], in 110.9 Å² and 252 atoms; the film is strained by +2.5% and −3.9% in the plane and +0.4% along its normal", "values": {"valence_offset_eV": 0.18, "conduction_offset_eV": -0.04, "work_of_separation_J_per_m2": 1.3, "shortest_distance_across_A": 2.3, "interface_dipole_eV": -2.27, "alignment": "between types I and II, as the two conduction edges are nearly level"}, "standard_errors": {}, "definitions": {"valence_offset_eV": "The film's valence edge less the substrate's.", "conduction_offset_eV": "The film's conduction edge less the substrate's.", "work_of_separation_J_per_m2": "The energy to part the interface into two relaxed slabs, with the film still strained.", "shortest_distance_across_A": "The shortest distance between an atom of the substrate and one of the film.", "interface_dipole_eV": "How far joining raises the film's levels against the substrate's, from where a common vacuum level puts them."}, "search": ["the learned potential PET-MAD, with D3's dispersion, relaxed 32 placings, and has a work of separation of 1.48 J/m² for this one", "TiS₂ ends, before relaxing and in one cell of its face, in S, Ti at 1.4 Å, S at 2.8 Å", "YNiSb ends, before relaxing and in one cell of its face, in YNiSb, YNiSb at 2.2 Å"], "other_endings": [], "bonding": "shortest distance across 2.30 Å (Ni–S, the film's atom first); contacts within 1.17 times their covalent radii and 0.7 Å of both atoms' shortest: Ni–S 3.6 per nm² at 2.30–2.52 Å, Y–S 8.1 per nm² at 2.59–3.29 Å, Sb–S 0.9 per nm² at 2.82 Å", "structure": {"cell_A": [[-1.706, 8.865, 0.0], [-11.943, -2.955, 0.0], [0.0, 0.0, 56.0]], "symbols": "S Ti S S Ti S S Ti S S Ti S S Ti S S Ti S S Ti S S Ti S S Ti S S Ti S S Ti S S Ti S S Ti S S Ti S S Ti S S Ti S S Ti S S Ti S S Ti S S Ti S S Ti S S Ti S S Ti S S Ti S S Ti S S Ti S S Ti S S Ti S S Ti S S Ti S S Ti S S Ti S S Ti S S Ti S S Ti S S Ti S S Ti S S Ti S S Ti S S Ti S S Ti S S Ti S S Ti S S Ti S Y Ni Sb Y Ni Sb Y Ni Sb Y Ni Sb Y Ni Sb Y Ni Sb Y Ni Sb Y Ni Sb Y Ni Sb Y Ni Sb Y Ni Sb Y Ni Sb Y Ni Sb Y Ni Sb Y Ni Sb Y Ni Sb Y Ni Sb Y Ni Sb Y Ni Sb Y Ni Sb Y Ni Sb Y Ni Sb Y Ni Sb Y Ni Sb Y Ni Sb Y Ni Sb Y Ni Sb Y Ni Sb Y Ni Sb Y Ni Sb Y Ni Sb Y Ni Sb Y Ni Sb Y Ni Sb Y Ni Sb Y Ni Sb Y Ni Sb Y Ni Sb Y Ni Sb Y Ni Sb", "substrate_atoms": 132, "positions_from_the_learned_potential_A": [[-8.53, 0.98, 6.7], [-10.24, -0.01, 8.11], [-10.24, 1.97, 9.51], [-8.53, 0.98, 12.42], [-10.24, -0.0, 13.83], [-10.24, 1.97, 15.24], [-8.53, 0.98, 18.15], [-10.24, -0.0, 19.56], [-10.24, 1.97, 20.96], [-8.43, 1.09, 23.91], [-10.19, 0.03, 25.08], [-10.37, 1.94, 26.67], [-10.24, 3.93, 6.7], [-11.95, 2.94, 8.11], [-11.94, 4.92, 9.51], [-10.24, 3.94, 12.42], [-11.94, 2.96, 13.83], [-11.94, 4.93, 15.24], [-10.24, 3.94, 18.15], [-11.94, 2.96, 19.56], [-11.94, 4.93, 20.96], [-10.16, 3.94, 23.9], [-11.93, 2.95, 25.15], [-11.98, 4.91, 26.78], [-5.12, 0.98, 6.7], [-6.83, -0.01, 8.11], [-6.83, 1.97, 9.51], [-5.12, 0.98, 12.42], [-6.82, 0.0, 13.83], [-6.82, 1.97, 15.24], [-5.12, 0.98, 18.15], [-6.82, 0.0, 19.56], [-6.82, 1.97, 20.96], [-5.11, 1.02, 24.0], [-6.83, -0.07, 25.28], [-6.99, 1.8, 27.12], [-6.83, 3.93, 6.7], [-8.54, 2.94, 8.11], [-8.53, 4.92, 9.51], [-6.82, 3.94, 12.42], [-8.53, 2.96, 13.83], [-8.53, 4.93, 15.24], [-6.82, 3.94, 18.15], [-8.53, 2.96, 19.56], [-8.53, 4.93, 20.96], [-6.84, 3.88, 24.08], [-8.62, 2.95, 25.42], [-8.6, 5.1, 26.93], [-8.53, 6.89, 6.7], [-10.24, 5.9, 8.11], [-8.53, -0.99, 9.51], [-8.53, 6.9, 12.42], [-10.24, 5.91, 13.83], [-8.53, -0.98, 15.24], [-8.53, 6.9, 18.15], [-10.24, 5.91, 19.56], [-8.53, -0.98, 20.96], [-8.5, 6.87, 23.9], [-10.28, 5.93, 25.25], [-8.59, -0.98, 26.57], [-1.71, 0.98, 6.7], [-3.42, -0.01, 8.11], [-3.41, 1.97, 9.51], [-1.71, 0.98, 12.42], [-3.41, 0.0, 13.83], [-3.41, 1.97, 15.24], [-1.71, 0.98, 18.15], [-3.41, 0.0, 19.56], [-3.41, 1.97, 20.96], [-1.7, 0.92, 23.83], [-3.34, 0.09, 25.31], [-3.25, 2.07, 26.79], [-3.41, 3.93, 6.7], [-5.12, 2.94, 8.11], [-5.12, 4.92, 9.51], [-3.41, 3.94, 12.42], [-5.12, 2.96, 13.83], [-5.12, 4.93, 15.24], [-3.41, 3.94, 18.15], [-5.12, 2.96, 19.56], [-5.12, 4.93, 20.96], [-3.49, 3.96, 23.85], [-4.97, 2.98, 25.35], [-5.09, 4.92, 26.8], [-5.12, 6.89, 6.7], [-6.83, 5.9, 8.11], [-5.12, -0.99, 9.51], [-5.12, 6.9, 12.42], [-6.82, 5.91, 13.83], [-5.12, -0.98, 15.24], [-5.12, 6.9, 18.15], [-6.82, 5.91, 19.56], [-5.12, -0.98, 20.96], [-5.17, 6.94, 23.94], [-6.84, 5.87, 25.33], [-5.03, -0.99, 26.69], [-10.24, -1.98, 6.7], [-1.71, 8.85, 8.11], [-11.94, -0.99, 9.51], [-10.24, -1.97, 12.42], [0.0, 0.0, 13.83], [-11.94, -0.98, 15.24], [-10.24, -1.97, 18.15], [0.0, 0.0, 19.56], [-11.94, -0.98, 20.96], [-10.23, -2.01, 23.82], [-13.62, 5.86, 25.25], [-11.9, -0.88, 26.55], [-11.94, 0.98, 6.7], [-1.71, 2.94, 8.11], [-1.71, 4.92, 9.51], [-11.94, 0.98, 12.42], [-1.71, 2.96, 13.83], [-1.71, 4.93, 15.24], [-11.94, 0.98, 18.15], [-1.71, 2.96, 19.56], [-1.71, 4.93, 20.96], [-11.93, 1.01, 23.72], [-1.68, 2.92, 25.05], [-1.74, 4.85, 26.49], [-1.71, 6.89, 6.7], [-3.42, 5.9, 8.11], [-3.41, 7.88, 9.51], [-1.71, 6.9, 12.42], [-3.41, 5.91, 13.83], [-3.41, 7.88, 15.24], [-1.71, 6.9, 18.15], [-3.41, 5.91, 19.56], [-3.41, 7.88, 20.96], [-1.74, 6.92, 23.82], [-3.45, 6.0, 25.22], [-3.3, 7.82, 26.86], [-3.75, 2.47, 49.24], [-4.95, -0.12, 49.07], [-6.74, 1.79, 49.3], [-6.36, -0.5, 46.98], [-2.33, 2.86, 46.99], [-3.37, 0.27, 47.01], [-3.8, 2.47, 44.76], [-4.86, -0.08, 44.76], [-6.79, 1.75, 44.76], [-6.36, -0.49, 42.52], [-2.3, 2.87, 42.52], [-3.38, 0.27, 42.52], [-3.8, 2.47, 40.28], [-4.86, -0.08, 40.28], [-6.79, 1.75, 40.28], [-6.36, -0.49, 38.04], [-2.3, 2.87, 38.04], [-3.38, 0.27, 38.04], [-3.8, 2.47, 35.8], [-4.86, -0.08, 35.8], [-6.79, 1.75, 35.8], [-6.38, -0.5, 33.57], [-2.3, 2.89, 33.58], [-3.4, 0.25, 33.61], [-3.8, 2.43, 31.41], [-4.9, -0.11, 31.41], [-6.76, 1.77, 31.3], [-6.27, -0.45, 28.94], [-2.52, 2.68, 28.98], [-3.3, 0.25, 29.41], [-9.72, 0.99, 49.24], [-10.92, -1.6, 49.07], [-0.77, 3.27, 49.3], [-0.39, 0.98, 46.98], [-8.3, 1.39, 46.99], [-9.34, -1.21, 47.01], [-9.77, 0.99, 44.76], [-10.83, -1.56, 44.76], [-0.82, 3.23, 44.76], [-0.39, 0.99, 42.52], [-8.27, 1.4, 42.52], [-9.35, -1.21, 42.52], [-9.77, 0.99, 40.28], [-10.83, -1.56, 40.28], [-0.82, 3.23, 40.28], [-0.39, 0.99, 38.04], [-8.27, 1.4, 38.04], [-9.35, -1.21, 38.04], [-9.77, 0.99, 35.8], [-10.83, -1.56, 35.8], [-0.82, 3.23, 35.8], [-0.41, 1.01, 33.53], [-8.26, 1.43, 33.58], [-9.38, -1.21, 33.59], [-9.75, 0.96, 31.38], [-10.89, -1.58, 31.32], [-0.83, 3.26, 31.1], [-0.22, 0.83, 28.83], [-8.17, 1.44, 29.16], [-9.22, -1.19, 29.27], [-4.61, 6.9, 49.24], [-5.8, 4.31, 49.07], [-7.6, 6.22, 49.3], [-7.22, 3.94, 46.98], [-3.18, 7.3, 46.99], [-4.23, 4.7, 47.01], [-4.65, 6.9, 44.76], [-5.72, 4.35, 44.76], [-7.64, 6.18, 44.76], [-7.21, 3.94, 42.52], [-3.16, 7.31, 42.52], [-4.23, 4.7, 42.52], [-4.65, 6.9, 40.28], [-5.72, 4.35, 40.28], [-7.64, 6.18, 40.28], [-7.21, 3.94, 38.04], [-3.16, 7.31, 38.04], [-4.23, 4.7, 38.04], [-4.65, 6.9, 35.8], [-5.72, 4.35, 35.8], [-7.64, 6.18, 35.8], [-7.21, 3.96, 33.53], [-3.12, 7.32, 33.59], [-4.24, 4.69, 33.59], [-4.64, 6.9, 31.43], [-5.65, 4.37, 31.26], [-7.6, 6.18, 31.24], [-6.91, 3.96, 28.77], [-3.19, 7.28, 29.09], [-3.84, 4.8, 29.36], [-10.58, 5.42, 49.24], [-11.77, 2.83, 49.07], [-1.63, 7.7, 49.3], [-1.25, 5.41, 46.98], [-9.15, 5.82, 46.99], [-10.2, 3.23, 47.01], [-10.62, 5.42, 44.76], [-11.69, 2.87, 44.76], [-1.67, 7.66, 44.76], [-1.24, 5.42, 42.52], [-9.13, 5.83, 42.52], [-10.2, 3.23, 42.52], [-10.62, 5.42, 40.28], [-11.69, 2.87, 40.28], [-1.67, 7.66, 40.28], [-1.24, 5.42, 38.04], [-9.13, 5.83, 38.04], [-10.2, 3.23, 38.04], [-10.62, 5.42, 35.8], [-11.69, 2.87, 35.8], [-1.67, 7.66, 35.8], [-1.24, 5.4, 33.53], [-9.11, 5.83, 33.59], [-10.22, 3.21, 33.59], [-10.61, 5.45, 31.4], [-11.68, 2.86, 31.34], [-1.64, 7.66, 31.28], [-12.79, 2.83, 28.74], [-9.05, 5.72, 29.11], [-9.91, 3.3, 29.43]], "relaxed_positions_A": [[-8.53, 0.98, 6.7], [-10.24, -0.01, 8.11], [-10.24, 1.97, 9.51], [-8.53, 0.98, 12.42], [-10.24, 0.0, 13.83], [-10.24, 1.97, 15.24], [-8.53, 0.98, 18.15], [-10.24, 0.0, 19.56], [-10.24, 1.97, 20.96], [-8.46, 1.05, 23.9], [-10.22, 0.01, 25.09], [-10.38, 1.93, 26.68], [-10.24, 3.93, 6.7], [-11.95, 2.94, 8.11], [-11.94, 4.92, 9.51], [-10.24, 3.94, 12.42], [-11.94, 2.96, 13.83], [-11.94, 4.93, 15.24], [-10.24, 3.94, 18.15], [-11.94, 2.96, 19.56], [-11.94, 4.93, 20.96], [-10.19, 3.92, 23.9], [-11.95, 2.91, 25.15], [-11.99, 4.91, 26.78], [-5.12, 0.98, 6.7], [-6.83, -0.01, 8.11], [-6.83, 1.97, 9.51], [-5.12, 0.98, 12.42], [-6.82, 0.0, 13.83], [-6.82, 1.97, 15.24], [-5.12, 0.98, 18.15], [-6.82, 0.0, 19.56], [-6.82, 1.97, 20.96], [-5.14, 0.99, 23.99], [-6.86, -0.1, 25.29], [-7.01, 1.78, 27.15], [-6.83, 3.93, 6.7], [-8.54, 2.94, 8.11], [-8.53, 4.92, 9.51], [-6.82, 3.94, 12.42], [-8.53, 2.96, 13.83], [-8.53, 4.93, 15.24], [-6.82, 3.94, 18.15], [-8.53, 2.96, 19.56], [-8.53, 4.93, 20.96], [-6.86, 3.85, 24.06], [-8.63, 2.92, 25.41], [-8.6, 5.09, 26.91], [-8.53, 6.89, 6.7], [-10.24, 5.9, 8.11], [-8.53, -0.99, 9.51], [-8.53, 6.9, 12.42], [-10.24, 5.91, 13.83], [-8.53, -0.98, 15.24], [-8.53, 6.9, 18.15], [-10.24, 5.91, 19.56], [-8.53, -0.98, 20.96], [-8.51, 6.86, 23.88], [-10.29, 5.92, 25.23], [-8.62, -1.01, 26.56], [-1.71, 0.98, 6.7], [-3.42, -0.01, 8.11], [-3.41, 1.97, 9.51], [-1.71, 0.98, 12.42], [-3.41, 0.0, 13.83], [-3.41, 1.97, 15.24], [-1.71, 0.98, 18.15], [-3.41, 0.0, 19.56], [-3.41, 1.97, 20.96], [-1.71, 0.9, 23.84], [-3.4, 0.09, 25.33], [-3.3, 2.05, 26.76], [-3.41, 3.93, 6.7], [-5.12, 2.94, 8.11], [-5.12, 4.92, 9.51], [-3.41, 3.94, 12.42], [-5.12, 2.96, 13.83], [-5.12, 4.93, 15.24], [-3.41, 3.94, 18.15], [-5.12, 2.96, 19.56], [-5.12, 4.93, 20.96], [-3.48, 3.95, 23.84], [-4.98, 2.96, 25.33], [-5.09, 4.9, 26.77], [-5.12, 6.89, 6.7], [-6.83, 5.9, 8.11], [-5.12, -0.99, 9.51], [-5.12, 6.9, 12.42], [-6.82, 5.91, 13.83], [-5.12, -0.98, 15.24], [-5.12, 6.9, 18.15], [-6.82, 5.91, 19.56], [-5.12, -0.98, 20.96], [-5.16, 6.93, 23.94], [-6.84, 5.84, 25.28], [-5.05, -1.04, 26.69], [-10.24, -1.98, 6.7], [-1.71, 8.85, 8.11], [-11.94, -0.99, 9.51], [-10.24, -1.97, 12.42], [0.0, 0.0, 13.83], [-11.94, -0.98, 15.24], [-10.24, -1.97, 18.15], [0.0, 0.0, 19.56], [-11.94, -0.98, 20.96], [-10.25, -2.03, 23.8], [-13.65, 5.86, 25.24], [-11.91, -0.92, 26.57], [-11.94, 0.98, 6.7], [-1.71, 2.94, 8.11], [-1.71, 4.92, 9.51], [-11.94, 0.98, 12.42], [-1.71, 2.96, 13.83], [-1.71, 4.93, 15.24], [-11.94, 0.98, 18.15], [-1.71, 2.96, 19.56], [-1.71, 4.93, 20.96], [-11.96, 0.98, 23.72], [-1.72, 2.89, 25.09], [-1.73, 4.81, 26.53], [-1.71, 6.89, 6.7], [-3.42, 5.9, 8.11], [-3.41, 7.88, 9.51], [-1.71, 6.9, 12.42], [-3.41, 5.91, 13.83], [-3.41, 7.88, 15.24], [-1.71, 6.9, 18.15], [-3.41, 5.91, 19.56], [-3.41, 7.88, 20.96], [-1.75, 6.88, 23.82], [-3.43, 5.98, 25.23], [-3.29, 7.78, 26.87], [-3.73, 2.49, 49.28], [-4.93, -0.1, 49.11], [-6.72, 1.81, 49.35], [-6.34, -0.48, 47.03], [-2.31, 2.88, 47.04], [-3.35, 0.29, 47.05], [-3.78, 2.48, 44.8], [-4.84, -0.06, 44.8], [-6.77, 1.77, 44.8], [-6.34, -0.47, 42.56], [-2.28, 2.89, 42.56], [-3.36, 0.29, 42.56], [-3.78, 2.48, 40.33], [-4.84, -0.06, 40.32], [-6.77, 1.77, 40.32], [-6.34, -0.47, 38.09], [-2.28, 2.89, 38.08], [-3.36, 0.29, 38.08], [-3.78, 2.48, 35.85], [-4.84, -0.06, 35.85], [-6.77, 1.77, 35.84], [-6.36, -0.48, 33.6], [-2.27, 2.91, 33.63], [-3.37, 0.29, 33.65], [-3.77, 2.47, 31.43], [-4.87, -0.07, 31.44], [-6.74, 1.79, 31.34], [-6.24, -0.43, 28.96], [-2.52, 2.73, 29.05], [-3.29, 0.28, 29.41], [-9.7, 1.01, 49.28], [-10.9, -1.58, 49.11], [-0.75, 3.28, 49.35], [-0.37, 1.0, 47.03], [-8.28, 1.41, 47.04], [-9.33, -1.19, 47.05], [-9.75, 1.01, 44.8], [-10.81, -1.54, 44.8], [-0.8, 3.24, 44.8], [-0.37, 1.01, 42.56], [-8.25, 1.41, 42.56], [-9.33, -1.19, 42.56], [-9.75, 1.01, 40.33], [-10.81, -1.54, 40.32], [-0.8, 3.24, 40.32], [-0.37, 1.01, 38.09], [-8.25, 1.41, 38.08], [-9.33, -1.19, 38.08], [-9.75, 1.01, 35.85], [-10.81, -1.54, 35.85], [-0.8, 3.24, 35.84], [-0.39, 1.02, 33.58], [-8.24, 1.44, 33.63], [-9.35, -1.2, 33.64], [-9.74, 0.97, 31.43], [-10.88, -1.56, 31.35], [-0.8, 3.3, 31.2], [-0.25, 0.88, 28.92], [-8.17, 1.42, 29.21], [-9.19, -1.17, 29.31], [-4.59, 6.92, 49.28], [-5.78, 4.33, 49.11], [-7.58, 6.24, 49.35], [-7.2, 3.96, 47.03], [-3.16, 7.32, 47.04], [-4.21, 4.72, 47.05], [-4.63, 6.92, 44.8], [-5.7, 4.37, 44.8], [-7.62, 6.2, 44.8], [-7.19, 3.96, 42.56], [-3.14, 7.32, 42.56], [-4.21, 4.72, 42.56], [-4.63, 6.92, 40.33], [-5.7, 4.37, 40.32], [-7.62, 6.2, 40.32], [-7.19, 3.96, 38.09], [-3.14, 7.32, 38.08], [-4.21, 4.72, 38.08], [-4.63, 6.92, 35.85], [-5.7, 4.37, 35.85], [-7.62, 6.2, 35.84], [-7.18, 3.97, 33.57], [-3.11, 7.34, 33.63], [-4.2, 4.72, 33.63], [-4.63, 6.93, 31.46], [-5.65, 4.39, 31.31], [-7.59, 6.18, 31.28], [-6.89, 3.97, 28.74], [-3.17, 7.32, 29.12], [-3.85, 4.84, 29.38], [-10.56, 5.44, 49.28], [-11.75, 2.85, 49.11], [-1.61, 7.72, 49.35], [-1.23, 5.43, 47.03], [-9.13, 5.84, 47.04], [-10.18, 3.25, 47.05], [-10.6, 5.44, 44.8], [-11.67, 2.89, 44.8], [-1.65, 7.68, 44.8], [-1.22, 5.44, 42.56], [-9.11, 5.85, 42.56], [-10.18, 3.24, 42.56], [-10.6, 5.44, 40.33], [-11.67, 2.89, 40.32], [-1.65, 7.68, 40.32], [-1.22, 5.44, 38.09], [-9.11, 5.85, 38.08], [-10.18, 3.24, 38.08], [-10.6, 5.44, 35.85], [-11.67, 2.89, 35.85], [-1.65, 7.68, 35.84], [-1.21, 5.43, 33.58], [-9.1, 5.85, 33.62], [-10.18, 3.24, 33.63], [-10.6, 5.47, 31.43], [-11.65, 2.88, 31.35], [-1.63, 7.67, 31.31], [-12.76, 2.95, 28.7], [-9.06, 5.71, 29.16], [-9.86, 3.29, 29.49]], "largest_force_eV_per_A": 0.054}, "notes_on_the_results": {"warnings": ["The joined cell has next to no gap in r²SCAN, so the offsets depend on how the states there are filled."]}, "run_times": ["structure search with the learned potential PET-MAD and D3 (252 atoms): 325 s on 16 vCPUs (AMD EPYC).", "r²SCAN+rVV10 potentials and edges of a bulk crystal in our DFT code, 2 runs (3 atoms): 7 to 9 s each on 16 vCPUs (Intel Xeon).", "HSE06 band edges of a bulk crystal in our DFT code, 2 runs (3 atoms): 7 to 12 s each on 16 vCPUs (AMD EPYC, Intel Xeon).", "r²SCAN+rVV10 relaxation of a slab in our DFT code, 3 runs (120 to 252 atoms): 39 to 2,546 s each on 16 vCPUs (Intel Xeon).", "r²SCAN+rVV10 single point of a slab in our DFT code (252 atoms): 455 s on 60 vCPUs (Intel Xeon).", "r²SCAN+rVV10 single point of a slab in our DFT code, 2 runs (120 to 132 atoms): 36 to 140 s each on 16 vCPUs (Intel Xeon)."]}